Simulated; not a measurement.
{"formula": "Pt2ZrGe", "space_group": "Cmcm", "property": "Bader charges", "method": {"name": "r²SCAN, with Bader's analysis of the density", "program": "our DFT code", "known_error": "In our tests on over 100 crystals, our DFT code's and VASP's mean charges of an element differed by 0.01 e in the median, and by about 0.3 e at most, in perchlorates, where our DFT code's match a calculation with all the electrons."}, "notes": ["A Bader charge is not an oxidation state: in a salt it's usually smaller, and in an alloy it also counts how the atoms share the space.", "Our own script averages the atoms' charges, and gives any maximum of the density on a bond between two like atoms of a non-metal or metalloid to those atoms.", "Electrons between the atoms, as in an electride, count as an atom's unless the density has a maximum there.", "The values leave out spin–orbit coupling."], "values": {"mean_charges_e": {"Pt": -1.02, "Zr": 1.85, "Ge": 0.19}, "mean_basin_volumes_Å3": {"Pt": 20.4, "Zr": 13.3, "Ge": 13.3}}, "structure": {"cell": {"a": 3.872, "b": 9.944, "c": 6.99}, "sites": [["Pt", "8f", 0, 0.1322, 0.0498], ["Zr", "4c", 0, 0.4465, 0.25], ["Ge", "4c", 0, 0.7301, 0.25]], "relaxed_in": "r²SCAN", "starting_structure": "a guess, made by putting other elements into a known structure and scaling its cell"}, "ground_state": {"method": "r²SCAN", "program": "our DFT code", "energy_above_hull_meV_per_atom": 63, "magnetic_order": "none"}, "run_times": {"this_property": ["Our DFT code, r²SCAN single point with Bader charges (8 atoms, 750 k-points): 36 s on 4 vCPUs (AMD EPYC)."]}}